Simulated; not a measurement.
{"formula": "SnB5O7F3", "space_group": "Cmc2_1", "property": "infrared spectrum", "method": {"name": "r²SCAN, from the harmonic vibrations at Γ and the Born charges", "program": "dft", "known_error": "In our tests of r²SCAN on 200 measured infrared and Raman lines of 41 crystals, half of the frequencies were within 1.6% and nine in ten within 7%, soft ones worst, but no intensity was compared with a measurement."}, "notes": ["By symmetry, the optical modes are 22A2, seen in Raman spectra alone; and 25A1 + 21B1 + 25B2, seen in both Raman and infrared spectra.", "Only a few kinds of bond are examined in naming a mode's motion, so it may also stretch others.", "The lines are at their harmonic, transverse frequencies. Stability away from Γ wasn't calculated. Intensities are areas, averaged over directions and for a mole of the formula as it's written. A relative one has the largest as 100, and is null where symmetry forbids the line. Brackets give the direction of the field that is absorbed. Only the main shares of the kinetic energy are given.", "The values leave out spin–orbit coupling.", "The remaining notes are on the crystal's structure and ground state.", "The gap in r²SCAN is typically 20 to 30% too narrow, by our tests.", "With spin–orbit coupling a gap in r²SCAN is usually too narrow, so it needn't be nearer the real one than the gap without."], "caution": "Some of these results are doubtful; see the notes after them.", "values": {"infrared_active_lines": 71, "strongest_line_cm-1": 1003, "its_intensity_km_per_mol": 2857, "total_intensity_km_per_mol": 14705, "highest_polar_longitudinal_frequency_cm-1": 1484, "lines": [{"frequency_cm-1": 40, "symmetry": "A2", "relative_intensity": null, "raman_active": true, "kinetic_energy": "F 52%, O 39%"}, {"frequency_cm-1": 41, "symmetry": "B1 (∥ a)", "relative_intensity": 7, "raman_active": true, "kinetic_energy": "Sn 34%, O 30%, F 26%"}, {"frequency_cm-1": 67, "symmetry": "A1 (∥ c)", "relative_intensity": 0, "raman_active": true, "kinetic_energy": "Sn 76%"}, {"frequency_cm-1": 79, "symmetry": "A2", "relative_intensity": null, "raman_active": true, "kinetic_energy": "Sn 97%"}, {"frequency_cm-1": 80, "symmetry": "A1 (∥ c)", "relative_intensity": 3, "raman_active": true, "kinetic_energy": "Sn 40%, F 34%, O 19%"}, {"frequency_cm-1": 88, "symmetry": "B1 (∥ a)", "relative_intensity": 2, "raman_active": true, "kinetic_energy": "F 35%, Sn 28%, O 27%"}, {"frequency_cm-1": 88, "symmetry": "B2 (∥ b)", "relative_intensity": 1, "raman_active": true, "kinetic_energy": "Sn 86%"}, {"frequency_cm-1": 90, "symmetry": "A1 (∥ c)", "relative_intensity": 4, "raman_active": true, "kinetic_energy": "O 44%, Sn 29%"}, {"frequency_cm-1": 101, "symmetry": "B2 (∥ b)", "relative_intensity": 3, "raman_active": true, "kinetic_energy": "Sn 55%, O 21%, F 16%"}, {"frequency_cm-1": 117, "symmetry": "A2", "relative_intensity": null, "raman_active": true, "kinetic_energy": "F 65%, O 32%"}, {"frequency_cm-1": 118, "symmetry": "B1 (∥ a)", "relative_intensity": 0, "raman_active": true, "kinetic_energy": "O 64%, F 26%"}, {"frequency_cm-1": 126, "symmetry": "B2 (∥ b)", "relative_intensity": 1, "raman_active": true, "kinetic_energy": "F 43%, O 33%, Sn 17%"}, {"frequency_cm-1": 138, "symmetry": "B2 (∥ b)", "relative_intensity": 0, "raman_active": true, "kinetic_energy": "F 47%, O 47%"}, {"frequency_cm-1": 140, "symmetry": "B1 (∥ a)", "relative_intensity": 0, "raman_active": true, "kinetic_energy": "F 59%, O 38%"}, {"frequency_cm-1": 141, "symmetry": "A2", "relative_intensity": null, "raman_active": true, "kinetic_energy": "O 66%, B 18%, F 15%"}, {"frequency_cm-1": 152, "symmetry": "A1 (∥ c)", "relative_intensity": 0, "raman_active": true, "kinetic_energy": "O 46%, F 31%"}, {"frequency_cm-1": 167, "symmetry": "A1 (∥ c)", "relative_intensity": 0, "raman_active": true, "kinetic_energy": "O 53%, F 29%"}, {"frequency_cm-1": 185, "symmetry": "A2", "relative_intensity": null, "raman_active": true, "kinetic_energy": "F 59%, O 33%"}, {"frequency_cm-1": 208, "symmetry": "B2 (∥ b)", "relative_intensity": 0, "raman_active": true, "kinetic_energy": "F 59%, O 33%"}, {"frequency_cm-1": 228, "symmetry": "A1 (∥ c)", "relative_intensity": 0, "raman_active": true, "kinetic_energy": "F 58%, O 37%"}, {"frequency_cm-1": 235, "symmetry": "A2", "relative_intensity": null, "raman_active": true, "kinetic_energy": "O 67%, B 19%"}, {"frequency_cm-1": 274, "symmetry": "B1 (∥ a)", "relative_intensity": 0, "raman_active": true, "kinetic_energy": "F 62%, O 26%"}, {"frequency_cm-1": 277, "symmetry": "B2 (∥ b)", "relative_intensity": 0, "raman_active": true, "kinetic_energy": "O 56%, F 35%"}, {"frequency_cm-1": 282, "symmetry": "A2", "relative_intensity": null, "raman_active": true, "kinetic_energy": "O 46%, F 40%"}, {"frequency_cm-1": 289, "symmetry": "A1 (∥ c)", "relative_intensity": 0, "raman_active": true, "kinetic_energy": "F 75%, O 20%"}, {"frequency_cm-1": 296, "symmetry": "B1 (∥ a)", "relative_intensity": 0, "raman_active": true, "kinetic_energy": "O 52%, F 41%"}, {"frequency_cm-1": 299, "symmetry": "B2 (∥ b)", "relative_intensity": 1, "raman_active": true, "kinetic_energy": "F 64%, O 30%"}, {"frequency_cm-1": 313, "symmetry": "A2", "relative_intensity": null, "raman_active": true, "kinetic_energy": "O 62%, F 27%"}, {"frequency_cm-1": 324, "symmetry": "B1 (∥ a)", "relative_intensity": 0, "raman_active": true, "kinetic_energy": "O 72%, F 21%"}, {"frequency_cm-1": 326, "symmetry": "A1 (∥ c)", "relative_intensity": 0, "raman_active": true, "kinetic_energy": "O 53%, F 36%"}, {"frequency_cm-1": 341, "symmetry": "B2 (∥ b)", "relative_intensity": 0, "raman_active": true, "kinetic_energy": "O 66%, F 19%"}, {"frequency_cm-1": 378, "symmetry": "A1 (∥ c)", "relative_intensity": 1, "raman_active": true, "kinetic_energy": "O 79%"}, {"frequency_cm-1": 399, "symmetry": "B2 (∥ b)", "relative_intensity": 0, "raman_active": true, "kinetic_energy": "O 59%, F 22%, B 19%"}, {"frequency_cm-1": 404, "symmetry": "B1 (∥ a)", "relative_intensity": 1, "raman_active": true, "kinetic_energy": "O 60%, B 23%, F 17%"}, {"frequency_cm-1": 412, "symmetry": "A2", "relative_intensity": null, "raman_active": true, "kinetic_energy": "O 63%, B 21%, F 15%"}, {"frequency_cm-1": 431, "symmetry": "B2 (∥ b)", "relative_intensity": 0, "raman_active": true, "kinetic_energy": "O 74%, B 16%"}, {"frequency_cm-1": 442, "symmetry": "A2", "relative_intensity": null, "raman_active": true, "kinetic_energy": "O 54%, F 26%, B 21%"}, {"frequency_cm-1": 458, "symmetry": "A1 (∥ c)", "relative_intensity": 0, "raman_active": true, "kinetic_energy": "O 68%, F 19%"}, {"frequency_cm-1": 490, "symmetry": "B1 (∥ a)", "relative_intensity": 0, "raman_active": true, "kinetic_energy": "O 51%, F 35%"}, {"frequency_cm-1": 491, "symmetry": "A1 (∥ c)", "relative_intensity": 0, "raman_active": true, "kinetic_energy": "O 59%, F 32%"}, {"frequency_cm-1": 498, "symmetry": "B2 (∥ b)", "relative_intensity": 1, "raman_active": true, "kinetic_energy": "O 57%, F 27%, B 15%"}, {"frequency_cm-1": 521, "symmetry": "A2", "relative_intensity": null, "raman_active": true, "kinetic_energy": "F 46%, O 41%"}, {"frequency_cm-1": 532, "symmetry": "B1 (∥ a)", "relative_intensity": 0, "raman_active": true, "kinetic_energy": "O 53%, B 34%"}, {"frequency_cm-1": 547, "symmetry": "B2 (∥ b)", "relative_intensity": 2, "raman_active": true, "kinetic_energy": "F 49%, O 42%"}, {"frequency_cm-1": 550, "symmetry": "A1 (∥ c)", "relative_intensity": 1, "raman_active": true, "kinetic_energy": "F 51%, O 31%, B 18%"}, {"frequency_cm-1": 553, "symmetry": "A2", "relative_intensity": null, "raman_active": true, "kinetic_energy": "O 67%, B 22%"}, {"frequency_cm-1": 587, "symmetry": "B2 (∥ b)", "relative_intensity": 1, "raman_active": true, "kinetic_energy": "O 49%, B 40%"}, {"frequency_cm-1": 588, "symmetry": "A1 (∥ c)", "relative_intensity": 0, "raman_active": true, "kinetic_energy": "O 66%, F 25%"}, {"frequency_cm-1": 596, "symmetry": "B1 (∥ a)", "relative_intensity": 0, "raman_active": true, "kinetic_energy": "O 71%, B 22%"}, {"frequency_cm-1": 600, "symmetry": "A1 (∥ c)", "relative_intensity": 1, "raman_active": true, "kinetic_energy": "O 61%, B 32%"}, {"frequency_cm-1": 634, "symmetry": "B2 (∥ b)", "relative_intensity": 0, "raman_active": true, "kinetic_energy": "O 69%, F 16%"}, {"frequency_cm-1": 661, "symmetry": "A1 (∥ c)", "relative_intensity": 2, "raman_active": true, "kinetic_energy": "B 69%, O 28%"}, {"frequency_cm-1": 662, "symmetry": "B1 (∥ a)", "relative_intensity": 22, "raman_active": true, "kinetic_energy": "B 50%, O 45%"}, {"frequency_cm-1": 668, "symmetry": "A2", "relative_intensity": null, "raman_active": true, "kinetic_energy": "B 64%, O 34%"}, {"frequency_cm-1": 668, "symmetry": "B2 (∥ b)", "relative_intensity": 6, "raman_active": true, "kinetic_energy": "B 68%, O 30%"}, {"frequency_cm-1": 688, "symmetry": "B1 (∥ a)", "relative_intensity": 2, "raman_active": true, "kinetic_energy": "B 56%, O 37%"}, {"frequency_cm-1": 696, "symmetry": "B2 (∥ b)", "relative_intensity": 0, "raman_active": true, "kinetic_energy": "O 54%, B 31%"}, {"frequency_cm-1": 714, "symmetry": "A2", "relative_intensity": null, "raman_active": true, "kinetic_energy": "O 65%, B 29%"}, {"frequency_cm-1": 721, "symmetry": "A1 (∥ c)", "relative_intensity": 5, "raman_active": true, "kinetic_energy": "O 46%, B 46%"}, {"frequency_cm-1": 767, "symmetry": "A2", "relative_intensity": null, "raman_active": true, "kinetic_energy": "B 62%, O 36%", "motion": "stretches B–O"}, {"frequency_cm-1": 777, "symmetry": "B1 (∥ a)", "relative_intensity": 13, "raman_active": true, "kinetic_energy": "O 66%, B 30%", "motion": "stretches B–O"}, {"frequency_cm-1": 781, "symmetry": "A2", "relative_intensity": null, "raman_active": true, "kinetic_energy": "O 89%", "motion": "stretches B–O"}, {"frequency_cm-1": 797, "symmetry": "B2 (∥ b)", "relative_intensity": 18, "raman_active": true, "kinetic_energy": "O 44%, B 38%, F 18%"}, {"frequency_cm-1": 801, "symmetry": "B1 (∥ a)", "relative_intensity": 10, "raman_active": true, "kinetic_energy": "O 64%, B 26%"}, {"frequency_cm-1": 818, "symmetry": "A1 (∥ c)", "relative_intensity": 0, "raman_active": true, "kinetic_energy": "B 42%, O 42%, F 15%"}, {"frequency_cm-1": 835, "symmetry": "A1 (∥ c)", "relative_intensity": 0, "raman_active": true, "kinetic_energy": "O 66%, B 29%", "motion": "stretches B–O"}, {"frequency_cm-1": 837, "symmetry": "B2 (∥ b)", "relative_intensity": 8, "raman_active": true, "kinetic_energy": "O 57%, B 39%", "motion": "stretches B–O"}, {"frequency_cm-1": 861, "symmetry": "B1 (∥ a)", "relative_intensity": 14, "raman_active": true, "kinetic_energy": "O 59%, B 40%"}, {"frequency_cm-1": 923, "symmetry": "B2 (∥ b)", "relative_intensity": 12, "raman_active": true, "kinetic_energy": "B 55%, O 39%"}, {"frequency_cm-1": 959, "symmetry": "A1 (∥ c)", "relative_intensity": 17, "raman_active": true, "kinetic_energy": "B 63%, O 28%", "motion": "stretches B–O and B–F"}, {"frequency_cm-1": 974, "symmetry": "A2", "relative_intensity": null, "raman_active": true, "kinetic_energy": "B 56%, O 33%", "motion": "stretches B–O and B–F"}, {"frequency_cm-1": 988, "symmetry": "A1 (∥ c)", "relative_intensity": 0, "raman_active": true, "kinetic_energy": "O 51%, B 47%"}, {"frequency_cm-1": 993, "symmetry": "A2", "relative_intensity": null, "raman_active": true, "kinetic_energy": "B 68%, O 26%", "motion": "stretches B–O"}, {"frequency_cm-1": 1003, "symmetry": "A1 (∥ c)", "relative_intensity": 100, "raman_active": true, "kinetic_energy": "B 75%, O 24%", "motion": "stretches B–O"}, {"frequency_cm-1": 1015, "symmetry": "B1 (∥ a)", "relative_intensity": 5, "raman_active": true, "kinetic_energy": "B 77%", "motion": "stretches B–F and B–O"}, {"frequency_cm-1": 1023, "symmetry": "B2 (∥ b)", "relative_intensity": 0, "raman_active": true, "kinetic_energy": "O 49%, B 48%", "motion": "stretches B–O"}, {"frequency_cm-1": 1053, "symmetry": "B2 (∥ b)", "relative_intensity": 50, "raman_active": true, "kinetic_energy": "B 76%", "motion": "stretches B–F"}, {"frequency_cm-1": 1060, "symmetry": "A2", "relative_intensity": null, "raman_active": true, "kinetic_energy": "B 51%, O 49%", "motion": "stretches B–O"}, {"frequency_cm-1": 1073, "symmetry": "B1 (∥ a)", "relative_intensity": 13, "raman_active": true, "kinetic_energy": "B 66%, O 33%", "motion": "stretches B–O"}, {"frequency_cm-1": 1073, "symmetry": "A1 (∥ c)", "relative_intensity": 0, "raman_active": true, "kinetic_energy": "B 75%, O 18%", "motion": "stretches B–F and B–O"}, {"frequency_cm-1": 1088, "symmetry": "B2 (∥ b)", "relative_intensity": 0, "raman_active": true, "kinetic_energy": "B 80%, O 19%", "motion": "stretches B–O"}, {"frequency_cm-1": 1183, "symmetry": "A1 (∥ c)", "relative_intensity": 0, "raman_active": true, "kinetic_energy": "O 60%, B 39%", "motion": "stretches B–O"}, {"frequency_cm-1": 1188, "symmetry": "A2", "relative_intensity": null, "raman_active": true, "kinetic_energy": "B 54%, O 45%", "motion": "stretches B–O"}, {"frequency_cm-1": 1198, "symmetry": "B1 (∥ a)", "relative_intensity": 49, "raman_active": true, "kinetic_energy": "O 51%, B 49%", "motion": "stretches B–O"}, {"frequency_cm-1": 1208, "symmetry": "B2 (∥ b)", "relative_intensity": 0, "raman_active": true, "kinetic_energy": "O 56%, B 44%", "motion": "stretches B–O"}, {"frequency_cm-1": 1334, "symmetry": "A2", "relative_intensity": null, "raman_active": true, "kinetic_energy": "B 71%, O 28%", "motion": "stretches B–O"}, {"frequency_cm-1": 1341, "symmetry": "B1 (∥ a)", "relative_intensity": 47, "raman_active": true, "kinetic_energy": "B 75%, O 25%", "motion": "stretches B–O"}, {"frequency_cm-1": 1356, "symmetry": "A1 (∥ c)", "relative_intensity": 51, "raman_active": true, "kinetic_energy": "B 72%, O 28%", "motion": "stretches B–O"}, {"frequency_cm-1": 1386, "symmetry": "A2", "relative_intensity": null, "raman_active": true, "kinetic_energy": "B 77%, O 23%", "motion": "stretches B–O"}, {"frequency_cm-1": 1409, "symmetry": "A1 (∥ c)", "relative_intensity": 0, "raman_active": true, "kinetic_energy": "B 69%, O 31%", "motion": "stretches B–O"}, {"frequency_cm-1": 1410, "symmetry": "B2 (∥ b)", "relative_intensity": 11, "raman_active": true, "kinetic_energy": "B 69%, O 30%", "motion": "stretches B–O"}, {"frequency_cm-1": 1435, "symmetry": "B1 (∥ a)", "relative_intensity": 16, "raman_active": true, "kinetic_energy": "B 70%, O 29%", "motion": "stretches B–O"}, {"frequency_cm-1": 1477, "symmetry": "B2 (∥ b)", "relative_intensity": 3, "raman_active": true, "kinetic_energy": "B 68%, O 31%", "motion": "stretches B–O"}]}, "structure": {"cell": {"a": 9.973, "b": 8.668, "c": 8.098}, "sites": [["Sn", "4a", 0, 0.2233, 0], ["B", "4a", 0, 0.1804, 0.3765], ["B", "8b", 0.136, 0.359, 0.5698], ["B", "8b", 0.2347, 0.2423, 0.312], ["O", "4a", 0, 0.3157, 0.4905], ["O", "8b", 0.1146, 0.1769, 0.2684], ["O", "8b", 0.1515, 0.2759, 0.7227], ["O", "8b", 0.2436, 0.3249, 0.4549], ["F", "4a", 0, 0.0459, 0.4816], ["F", "8b", 0.134, 0.4811, 0.099]], "relaxed_in": "r²SCAN", "starting_structure": "a guess, made by putting other elements into another crystal's structure, and relaxing or resizing it with learned potentials"}, "ground_state": {"method": "r²SCAN", "program": "dft", "energy_above_hull_meV_per_atom": 0, "magnetic_order": "none"}, "notes_on_the_results": {"notes": ["The Born charges, as means over directions and each element's atoms, are 3.54 for Sn, 2.45 for B, −1.75 for O and −1.16 for F. A line's dipole needn't follow from the mean Born charges, since their principal values run from 0.80 to 3.08 for B, from −2.72 to −0.72 for O and from −2.62 to −0.52 for F.", "The polar mode at 41 cm⁻¹ is so soft that a small error in the forces would move it far."]}, "run_times": {"this_property": ["r²SCAN DFPT Γ-point phonons, permittivity and Born charges with their ground state (32 atoms, 32 k-points, further k-points of its own for the field's response): 89 s on 16 vCPUs (Intel Xeon)."]}}